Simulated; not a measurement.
{"formula": "FrCuThS3", "space_group": "Cmcm", "property": "Bader charges", "method": {"name": "r²SCAN+rVV10, with Bader's analysis of the density", "program": "our DFT code", "known_error": "In our tests on over 100 crystals, our DFT code's and VASP's mean charges of an element differed by 0.01 e in the median, and by about 0.3 e at most, in perchlorates, where our DFT code's match a calculation with all the electrons."}, "notes": ["A Bader charge is not an oxidation state: in a salt it's usually smaller, and in an alloy it also counts how the atoms share the space.", "Our own script averages the atoms' charges, and gives any maximum of the density on a bond between two like atoms of a non-metal or metalloid to those atoms.", "The values leave out spin–orbit coupling.", "The remaining notes are on the crystal's structure and ground state.", "Nearly all the compounds of Fr from which the hull is built are copies of like elements' compounds, so a missing competing phase is likelier than usual.", "r²SCAN+rVV10 puts Cu's and Ag's filled d levels too high, so such a compound's gap is typically 0.6 to 1.1 eV too narrow, and can close."], "values": {"mean_charges_e": {"Fr": 0.83, "Cu": 0.43, "Th": 2.32, "S": -1.19}, "mean_basin_volumes_Å3": {"Fr": 40.9, "Cu": 14.1, "Th": 20.4, "S": 30.9}}, "structure": {"cell": {"a": 4.1, "b": 15.488, "c": 10.586}, "sites": [["Fr", "4c", 0, 0.2602, 0.25], ["Cu", "4c", 0, 0.5346, 0.25], ["Th", "4a", 0, 0, 0], ["S", "4c", 0, 0.9486, 0.25], ["S", "8f", 0, 0.386, 0.5644]], "relaxed_in": "r²SCAN+rVV10", "starting_structure": "a guess, made by putting other elements into another crystal's structure, with its cell estimated from like compounds, by learned potentials and a fit to DFT's volumes"}, "ground_state": {"method": "r²SCAN+rVV10", "program": "our DFT code", "energy_above_hull_meV_per_atom": 0, "magnetic_order": "none"}, "run_times": {"this_property": ["Our DFT code, r²SCAN+rVV10 single point with Bader charges (12 atoms, 120 k-points): 87 s on 4 vCPUs (Intel Xeon)."]}}